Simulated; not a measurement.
{"formula": "CaIn2As2O7", "space_group": "R32", "property": "dielectric response", "method": {"name": "r²SCAN perturbation theory, at 0 K", "program": "dft", "known_error": "In our tests against measurements, in r²SCAN, electronic permittivities of main-group and closed-shell compounds were typically 4% too high (65 crystals)."}, "notes": ["The indices and the reflectance, at normal incidence, hold well below the gap and above the vibrations, and the polarisability is by Clausius and Mossotti's relation. A single permittivity is a mean over directions, and the single index and the reflectance follow from the mean electronic permittivity. The principal indices are listed lowest first, and the birefringence is their spread.", "Tensors have x along a and y in the plane of a and b, and a Born tensor is that of the atom at its site's listed position, with a row for each direction of the field. An element's sites are numbered in the structure's order.", "The listed frequencies are harmonic, at Γ and transverse, with each degenerate set given once, and a negative one is imaginary. Stability away from Γ wasn't calculated.", "The remaining notes are on the crystal's structure and ground state.", "The gap in r²SCAN is typically 20 to 30% too narrow, by our tests."], "values": {"static_permittivity": null, "electronic_permittivity": 3.26, "ionic_permittivity": null, "refractive_index": 1.81, "principal_refractive_indices": [1.733, 1.841, 1.841], "birefringence": 0.108, "reflectance_below_the_gap": 0.082, "electronic_polarisability_Å3_per_formula_unit": 21.6, "static_permittivity_tensor": null, "electronic_permittivity_tensor": [[3.39, 0, 0], [0, 3.39, 0], [0, 0, 3.0]], "born_charges_e": [{"site": "Ca", "mean": 2.64, "tensor": [[2.51, 0, 0], [0, 2.51, 0], [0, 0, 2.91]]}, {"site": "In", "mean": 3.0, "tensor": [[3.08, 0.34, 0], [-0.34, 3.08, 0], [0, 0, 2.83]]}, {"site": "As", "mean": 2.3, "tensor": [[2.77, 0.45, 0], [-0.45, 2.77, 0], [0, 0, 1.36]]}, {"site": "O1", "mean": -1.85, "tensor": [[-1.34, 0, 0], [0, -1.34, 0], [0, 0, -2.87]]}, {"site": "O2", "mean": -1.9, "tensor": [[-1.53, 0.35, 0.55], [0.5, -2.76, -0.76], [0.46, -0.02, -1.4]]}], "infrared_active_frequencies_cm-1": [-51, 42, 89, 132, 164, 198, 227, 232, 245, 281, 500, 505, 507, 587, 601, 715, 860], "permittivity_that_each_adds": null, "other_optical_frequencies_cm-1": [138, 223, 303, 552, 734], "highest_polar_longitudinal_frequency_cm-1": 887}, "structure": {"cell": {"a": 5.402, "c": 24.955}, "sites": [["Ca", "3a", 0, 0, 0], ["In", "6c", 0, 0, 0.4215], ["As", "6c", 0, 0, 0.2394], ["O", "3b", 0, 0, 0.5], ["O", "18f", -0.0022, 0.2864, 0.2748]], "relaxed_in": "r²SCAN", "starting_structure": "a guess, made by putting other elements into a known structure and scaling its cell"}, "ground_state": {"method": "r²SCAN", "program": "dft", "energy_above_hull_meV_per_atom": 154, "magnetic_order": "none"}, "notes_on_the_results": {"notes": ["The static permittivity is too unsure to count as a result. A vibration at Γ is imaginary, at 51i cm⁻¹, so in r²SCAN the crystal would distort, unless zero-point motion or heat holds it. The ions' response holds only at a minimum. Moving the atoms along the vibration at 51i cm⁻¹ would lower the space group to C2, or further, depending on how its components are combined. From the electrons and the real vibrations alone, the static permittivity would be 8.42 in the plane of a and b and 6.33 along c, with a mean of 7.72. That leaves out a polar vibration that came out imaginary or at zero, so a real crystal's value may be far higher for a field along that vibration's dipole.", "The lowest optical vibration's kinetic energy is 96% O, and the highest one's 95% O.", "By site, the lowest vibration's kinetic energy is 91% O1."]}, "run_times": {"this_property": ["r²SCAN DFPT Γ-point phonons, permittivity and Born charges with their ground state (12 atoms, 49 k-points, further k-points of its own for the field's response): 21 s on 16 vCPUs (AMD EPYC)."]}}